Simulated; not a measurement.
{"series": "Wet etching by water, helped by H₃PO₄, with 3 further water molecules: Ge–H, with H or SiH₃ on the centre", "what_changes": "the number of SiH₃ groups on the centre", "about": "These values are gathered from the members' own records, and the series may have further members that aren't given here. A pair of members is compared in the methods that have both. The methods disagree on it if two put it in opposite orders, each by more than any stated margin, and it's otherwise too close to tell if one is within that margin. Signs are counted likewise. A percentage is null where the mean size is within the margin. Agreement between methods doesn't show that they're right.", "quantities": [{"quantity": "the free-energy barrier at 25 °C, in kJ/mol, as the largest rise from the separate reactants, their complex or an intermediate", "methods_and_checks": ["Each cluster is a free molecule, whose name gives the bond that breaks after a dash, or as atoms 1 and 2 of its SMILES, and one step's rate isn't a film's etch rate. The functionals' values are def2-TZVPD single points by PySCF 2.15.1, in SMD water unless another continuum is named, on B3LYP-D4's structures, which a learned potential proposed, and with B3LYP-D4's vibrations. Any CCSD(T) is Psi4 1.11's DLPNO, with MP2's correction to the basis limit and ωB97M-V's solvation. The separate reactants are the cluster alone, and the etchant with its waters, each at 1 mol/L but for water, which is pure. Every method's barrier is along the path whose top is the lowest found by ωB97M-V, though it may start from a minimum beside that path, and every method's highest free energy is on that same path, which needn't be the lowest by the other methods. These calculations missed their check against measurements. ωB97M-V's barriers are 13 kJ/mol (17%) off on average for molecules in water, and order 49 of 53 clearly different pairs rightly, but its differences are about as far off as the measured ones are large. Against films' etch rates it's 27 kJ/mol (30%) off for Si, Ge and their compounds, and 44 (54%) too low for metals' oxides. It orders only 24 of 35 clear pairs of films rightly, and wrongly makes nitride faster than silica in dilute HF, and Ge slower than Si in H₂O₂.", "Water's own path also runs in such a bath, so a barrier above water's doesn't mean that this etchant slows the step."], "members": [{"member": "GeH₃–H", "note": "Direct.", "ωB97M-V": 160.1, "PBE0-D3(BJ)": 155.1, "r²SCAN-D4": 149.4, "LC-ωPBE-D3(BJ)": 162.8, "ωB97M-V in C-PCM": 185.7}, {"member": "GeH₂(SiH₃)–H", "note": "Direct.", "ωB97M-V": 156.4, "PBE0-D3(BJ)": 148.6, "r²SCAN-D4": 140.7, "LC-ωPBE-D3(BJ)": 157.6, "ωB97M-V in C-PCM": 168.4}, {"member": "GeH(SiH₃)₂–H", "note": "Direct.", "ωB97M-V": 149.7, "PBE0-D3(BJ)": 146.4, "r²SCAN-D4": 139.3, "LC-ωPBE-D3(BJ)": 151.8, "ωB97M-V in C-PCM": 152.5}, {"member": "Ge(SiH₃)₃–H", "note": "Direct.", "ωB97M-V": 150.2, "PBE0-D3(BJ)": 147.5, "r²SCAN-D4": 140.6, "LC-ωPBE-D3(BJ)": 152.6, "ωB97M-V in C-PCM": 152.9}], "agreement": {"margin": 4.0, "all methods": {"on_each_member's_sign": {"agree": 4, "disagree": 0}, "on_each_pair's_order": {"agree": 2, "disagree": 0, "too_close_to_tell": 4}}, "PBE0-D3(BJ) against ωB97M-V": {"on_each_member's_sign": {"agree": 4, "disagree": 0}, "on_each_pair's_order": {"agree": 2, "disagree": 0, "too_close_to_tell": 4}, "mean_difference": -4.7, "mean_absolute_difference_as_percent_of_the_mean_size": 3.0, "mean_absolute_difference_in_changes_between_members_as_percent_of_their_mean_size": 45.5}, "r²SCAN-D4 against ωB97M-V": {"on_each_member's_sign": {"agree": 4, "disagree": 0}, "on_each_pair's_order": {"agree": 2, "disagree": 0, "too_close_to_tell": 4}, "mean_difference": -11.6, "mean_absolute_difference_as_percent_of_the_mean_size": 7.5, "mean_absolute_difference_in_changes_between_members_as_percent_of_their_mean_size": 49.7}, "LC-ωPBE-D3(BJ) against ωB97M-V": {"on_each_member's_sign": {"agree": 4, "disagree": 0}, "on_each_pair's_order": {"agree": 4, "disagree": 0, "too_close_to_tell": 2}, "mean_difference": 2.1, "mean_absolute_difference_as_percent_of_the_mean_size": 1.4, "mean_absolute_difference_in_changes_between_members_as_percent_of_their_mean_size": 12.8}, "ωB97M-V in C-PCM against ωB97M-V": {"on_each_member's_sign": {"agree": 4, "disagree": 0}, "on_each_pair's_order": {"agree": 4, "disagree": 0, "too_close_to_tell": 2}, "mean_difference": 10.8, "mean_absolute_difference_as_percent_of_the_mean_size": 7.0, "mean_absolute_difference_in_changes_between_members_as_percent_of_their_mean_size": 208.3}}}, {"quantity": "the path's highest free energy above the separate reactants at 25 °C, in kJ/mol", "methods_and_checks": ["Each cluster is a free molecule, whose name gives the bond that breaks after a dash, or as atoms 1 and 2 of its SMILES, and one step's rate isn't a film's etch rate. The functionals' values are def2-TZVPD single points by PySCF 2.15.1, in SMD water unless another continuum is named, on B3LYP-D4's structures, which a learned potential proposed, and with B3LYP-D4's vibrations. Any CCSD(T) is Psi4 1.11's DLPNO, with MP2's correction to the basis limit and ωB97M-V's solvation. The separate reactants are the cluster alone, and the etchant with its waters, each at 1 mol/L but for water, which is pure. Every method's barrier is along the path whose top is the lowest found by ωB97M-V, though it may start from a minimum beside that path, and every method's highest free energy is on that same path, which needn't be the lowest by the other methods. These calculations missed their check against measurements. ωB97M-V's barriers are 13 kJ/mol (17%) off on average for molecules in water, and order 49 of 53 clearly different pairs rightly, but its differences are about as far off as the measured ones are large. Against films' etch rates it's 27 kJ/mol (30%) off for Si, Ge and their compounds, and 44 (54%) too low for metals' oxides. It orders only 24 of 35 clear pairs of films rightly, and wrongly makes nitride faster than silica in dilute HF, and Ge slower than Si in H₂O₂.", "Water's own path also runs in such a bath, so a barrier above water's doesn't mean that this etchant slows the step."], "members": [{"member": "GeH₃–H", "ωB97M-V": 160.1, "PBE0-D3(BJ)": 155.1, "r²SCAN-D4": 149.4, "LC-ωPBE-D3(BJ)": 162.8, "ωB97M-V in C-PCM": 185.7}, {"member": "GeH₂(SiH₃)–H", "ωB97M-V": 156.4, "PBE0-D3(BJ)": 148.6, "r²SCAN-D4": 140.7, "LC-ωPBE-D3(BJ)": 157.6, "ωB97M-V in C-PCM": 168.4}, {"member": "GeH(SiH₃)₂–H", "ωB97M-V": 149.7, "PBE0-D3(BJ)": 146.4, "r²SCAN-D4": 139.3, "LC-ωPBE-D3(BJ)": 151.8, "ωB97M-V in C-PCM": 152.5}, {"member": "Ge(SiH₃)₃–H", "ωB97M-V": 150.2, "PBE0-D3(BJ)": 147.5, "r²SCAN-D4": 140.6, "LC-ωPBE-D3(BJ)": 152.6, "ωB97M-V in C-PCM": 152.9}], "agreement": {"margin": 4.0, "all methods": {"on_each_member's_sign": {"agree": 4, "disagree": 0}, "on_each_pair's_order": {"agree": 2, "disagree": 0, "too_close_to_tell": 4}}, "PBE0-D3(BJ) against ωB97M-V": {"on_each_member's_sign": {"agree": 4, "disagree": 0}, "on_each_pair's_order": {"agree": 2, "disagree": 0, "too_close_to_tell": 4}, "mean_difference": -4.7, "mean_absolute_difference_as_percent_of_the_mean_size": 3.0, "mean_absolute_difference_in_changes_between_members_as_percent_of_their_mean_size": 45.5}, "r²SCAN-D4 against ωB97M-V": {"on_each_member's_sign": {"agree": 4, "disagree": 0}, "on_each_pair's_order": {"agree": 2, "disagree": 0, "too_close_to_tell": 4}, "mean_difference": -11.6, "mean_absolute_difference_as_percent_of_the_mean_size": 7.5, "mean_absolute_difference_in_changes_between_members_as_percent_of_their_mean_size": 49.7}, "LC-ωPBE-D3(BJ) against ωB97M-V": {"on_each_member's_sign": {"agree": 4, "disagree": 0}, "on_each_pair's_order": {"agree": 4, "disagree": 0, "too_close_to_tell": 2}, "mean_difference": 2.1, "mean_absolute_difference_as_percent_of_the_mean_size": 1.4, "mean_absolute_difference_in_changes_between_members_as_percent_of_their_mean_size": 12.8}, "ωB97M-V in C-PCM against ωB97M-V": {"on_each_member's_sign": {"agree": 4, "disagree": 0}, "on_each_pair's_order": {"agree": 4, "disagree": 0, "too_close_to_tell": 2}, "mean_difference": 10.8, "mean_absolute_difference_as_percent_of_the_mean_size": 7.0, "mean_absolute_difference_in_changes_between_members_as_percent_of_their_mean_size": 208.3}}}]}